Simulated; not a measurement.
{"formula": "Tl3InBr6", "space_group": "P4_2/m", "property": "Bader charges", "method": {"name": "r²SCAN+rVV10, with Bader's analysis of the density", "program": "our DFT code", "known_error": "In our tests on over 100 crystals, our DFT code's and VASP's mean charges of an element differed by 0.01 e in the median, and by about 0.3 e at most, in perchlorates, where our DFT code's match a calculation with all the electrons."}, "notes": ["A Bader charge is not an oxidation state: in a salt it's usually smaller, and in an alloy it also counts how the atoms share the space.", "Our own script averages the atoms' charges, and gives any maximum of the density on a bond between two like atoms of a non-metal or metalloid to those atoms.", "The values leave out spin–orbit coupling.", "The remaining notes are on the crystal's structure and ground state.", "Without spin–orbit coupling, the gap in r²SCAN+rVV10 of a halide of Tl or Pb is typically about 10% too narrow.", "With spin–orbit coupling a gap in r²SCAN+rVV10 is usually too narrow, so it needn't be nearer the real one than the gap without."], "structure": {"cell": {"a": 9.128, "c": 7.502}, "sites": [["Tl", "2a", 0, 0, 0], ["Tl", "4j", 0.4124, 0.2329, 0], ["In", "2c", 0, 0.5, 0], ["Br", "4j", 0.2867, 0.5691, 0], ["Br", "8k", 0.0622, 0.3005, 0.251]], "relaxed_in": "r²SCAN+rVV10", "starting_structure": "a guess, made by putting other elements into another crystal's structure, and relaxing or resizing it with learned potentials"}, "values": {"mean_charges_e": {"Tl": 0.72, "In": 1.53, "Br": -0.61}, "mean_basin_volumes_Å3": {"Tl": 30.5, "In": 15.0, "Br": 34.3}}, "ground_state": {"method": "r²SCAN+rVV10", "program": "our DFT code", "energy_above_hull_meV_per_atom": 0, "magnetic_order": "none"}, "run_times": {"this_property": ["Our DFT code, r²SCAN+rVV10 single point with Bader charges (20 atoms, 72 k-points): 6 s on 16 vCPUs (AMD EPYC)."]}}